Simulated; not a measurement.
{"formula": "MnPd7", "space_group": "Cmmm", "property": "orbital make-up of the electronic states", "method": {"name": "r²SCAN, with Löwdin's projections of the states", "program": "our DFT code", "known_error": "In our tests on 61 crystals, our DFT code and VASP agreed within 0.05 eV on a centre and 1 point on a share nine times in ten, but another choice of orbitals often changes a share by 10 to 60% of itself, and typically moves a centre by 0.1 eV, or by 0.3 for an early metal's d and 0.7 for a metal's p."}, "notes": ["Our DFT code projects the states on free atoms' orbitals, made orthogonal by Löwdin's method, and our own script averages over energy, so counts and shares are approximate.", "A shell's centre is the mean energy of the middle 80% of its filled states, over all its element's atoms, and its marks are the means around their 10% and 90% points. Its count includes its share of the bonds, so a formally empty shell has one too.", "Energies are from the Fermi level, and states are counted down to −12 eV. A shell may have gaps between its marks, so its centre is a mean and needn't be a level. Weight in a distant band can pull a mark far out, and the centre too.", "Densities of states are of both spins, and are converged to about 5%, except beside narrow peaks and in dips. Those at the Fermi level are averaged over about 0.1 eV, so beside a steep edge they take in its tail.", "The rest of the states lies in shells that aren't named, such as most elements' outer s, or in no orbital, as between the atoms. Most metals' empty p shells aren't projected on, so their neighbours' counts and shares take in part of that weight.", "The remaining notes are on the crystal's structure and ground state.", "r²SCAN can give a metal moments that are too large, or that the real one lacks, and can choose the wrong order."], "values": {"filled_shells": {"Mn 3d": {"electrons_per_atom": 5.4, "centre_eV": -2.8, "lower_mark_eV": -4.6, "upper_mark_eV": -1.0}, "Pd 4d": {"electrons_per_atom": 9.3, "centre_eV": -2.59, "lower_mark_eV": -4.6, "upper_mark_eV": -0.6}}, "states_at_the_fermi_level_per_eV_per_atom": 0.88, "mean_states_per_eV_per_atom_in_ranges_from_the_fermi_level": {"−1.5 to 0 eV": 1.67, "−0.3 to 0 eV": 1.14, "0 to 0.3 eV": 0.78, "0 to 1.5 eV": 0.4}, "shares_at_the_fermi_level_percent": {"Pd 4d": 87, "Mn 3d": 2, "the rest": 11}, "states_at_the_fermi_level_per_eV_per_atom_of_its_element": {"Mn 3d": 0.13, "Pd 4d": 0.88}}, "structure": {"cell": {"a": 5.518, "b": 11.062, "c": 3.913}, "sites": [["Mn", "2a", 0, 0, 0], ["Pd", "2b", 0.5, 0, 0], ["Pd", "4i", 0, 0.2464, 0], ["Pd", "8q", 0.2491, 0.1241, 0.5]], "relaxed_in": "r²SCAN", "starting_structure": "a guess, made by putting other elements into another crystal's structure, and relaxing or resizing it with learned potentials"}, "ground_state": {"method": "r²SCAN", "program": "our DFT code", "energy_above_hull_meV_per_atom": 3, "magnetic_order": "ferromagnetic"}, "notes_on_the_results": {"notes": ["Within 1.5 eV of the Fermi level the density of states, per eV and atom and averaged over about 0.1 eV, is highest (1.94) at the lower end of that range. Within 1.5 eV of the Fermi level it is lowest (0.22) at +0.75 eV."]}, "run_times": {"this_property": ["Our DFT code, r²SCAN single point with density of states (8 atoms, 441 k-points, 2,873-point k-mesh for the density of states, spin-polarised): 85 s on 16 vCPUs (AMD EPYC)."]}}